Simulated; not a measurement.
{"formula": "Ba3Al10GeO20", "space_group": "C2/m", "property": "surface energy and band edges", "of": {"face": "(0 1 0)", "terminations": ["Ba3GeO4, with 2 O at 1.35 Å beneath it as cut", "2 O, with Al3O2 at 0.24 Å beneath it as cut"]}, "method": {"name": "r²SCAN on a slab", "program": "dft"}, "notes": ["The cut breaks 13.6 Ba–O (2.76 to 3.16 Å), 5.4 Al–O (1.75 to 1.98 Å) and 2.7 Ge–O (1.91 Å) bonds per nm², for the two new faces together.", "The slab's two sides differ, so its energy and stress are their means, and any pair of numbers is in the order of the terminations.", "The slab is bare and stoichiometric. A learned potential (PET-OMat) chose its cut.", "The remaining notes are on the crystal's structure and ground state.", "The gap in r²SCAN is typically 20 to 30% too narrow, by our tests."], "caution": "Some of these results are doubtful; see the notes after them.", "values": {"mean_surface_energy_J_per_m2": null, "ionisation_energy_eV": null, "electron_affinity_eV": null}, "structure": {"cell": {"a": 15.6, "b": 11.344, "c": 4.956, "beta": 107.66}, "sites": [["Ba", "2a", 0, 0, 0], ["Ba", "4i", 0.2785, 0, 0.2527], ["Al", "4h", 0, 0.366, 0.5], ["Al", "8j", 0.1359, 0.2888, 0.1656], ["Al", "8j", 0.1466, 0.14, 0.6609], ["Ge", "2b", 0, 0.5, 0], ["O", "4i", 0.1056, 0, 0.5364], ["O", "4i", 0.4376, 0, 0.6157], ["O", "8j", 0.0693, 0.3809, 0.8922], ["O", "8j", 0.0855, 0.2569, 0.4387], ["O", "8j", 0.138, 0.1526, 0.0039], ["O", "8j", 0.2392, 0.3572, 0.3091]], "relaxed_in": "r²SCAN", "starting_structure": "a guess, made by putting other elements into another crystal's structure, and relaxing or resizing it with learned potentials", "slab": {"atoms": 102, "thickness_A": 17.0, "surface_cell": {"a": 4.96, "b": 14.87, "gamma": 90.9}}}, "ground_state": {"method": "r²SCAN", "program": "dft", "energy_above_hull_meV_per_atom": 0, "magnetic_order": "none"}, "notes_on_the_results": {"notes": ["As cut, the slab has an electric field inside, from a polar cut or from charge that passes between its sides, and it wasn't relaxed. Another termination of this face needn't have one. Such a field tilts a slab's levels, and makes its energy depend on its thickness. So its figures are unreliable, and none is given as a value."], "on_the_method": {"known_error": "None applies, since it gives no value."}}, "run_times": {"this_property": ["The learned potential PET-OMat, first guess at the structure, which DFT may not use (34 atoms): 14 s on 4 vCPUs (AMD EPYC).", "The learned potential PET-OMat, screening and relaxations of candidate slabs, 5 runs: from 96 s (at most 128 atoms, 1 face) to 13 min (at most 128 atoms, 13 faces) on 16 vCPUs (AMD EPYC), summing to 26 min.", "r²SCAN single point, 24 runs: from 8 s (34 atoms, 45 k-points) to 6.1 min (170 atoms, 36 k-points, cell with vacuum) on 16 vCPUs (AMD EPYC), summing to 37 min.", "r²SCAN relaxation in a fixed cell, 4 runs (8 k-points, cell with vacuum): from 34 s (68 atoms, 6 steps) to 61 s (68 atoms, 8 steps) on 16 vCPUs (AMD EPYC), summing to 3.5 min.", "r²SCAN single point with band energies, 2 runs (102 atoms, 10 k-points, cell with vacuum): 75 s (bands at 18 k-points) and 97 s (bands at 22 k-points) on 16 vCPUs (AMD EPYC).", "r²SCAN single point with band energies (34 atoms, 18 k-points, bands at 1 k-point): 13 s on 4 vCPUs (AMD EPYC).", "HSE06 single point with band energies (34 atoms, 18 k-points, bands at 1 k-point): 19 s on 16 vCPUs (AMD EPYC).", "HSE06 single point, 2 runs (68 atoms, cell with vacuum): 43 s (3 k-points) and 84 s (6 k-points) on 16 vCPUs (AMD EPYC).", "Together these used 19 vCPU-hours.", "These runs were for 7 cuts of its faces together."]}}